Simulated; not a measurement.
{"series": "Pairs of Au on a site of Si with a defect on a site of Si in silicon, at the charge -1", "what_changes": "the partner", "about": "These values are gathered from the members' own records, and the series may have further members that aren't given here. A pair of members is compared in the methods that have both. The methods disagree on it if two put it in opposite orders, each by more than any stated margin, and it's otherwise too close to tell if one is within that margin. Signs are counted likewise. A percentage is null where the mean size is within the margin. Agreement between methods doesn't show that they're right.", "quantities": [{"quantity": "the relaxation volume with the Fermi level tied to the valence band's edge, in Å³", "methods_and_checks": ["Plane-wave PAW DFT, from supercells' stresses, with each method on its own lattice. Against measurements, and as a share of their mean size, HSE06 missed the volumes of 12 dopants in Si, Ge, GaAs and diamond by 20% on average, the pressure shifts of 16 levels in Si, Ge, GaAs and InP by 19%, and the traceless dipoles of 6 defects in Si and diamond by 26%, with every clear sign right. Most of those levels' shifts are largely the band's own. No other host was checked, and so no oxide or nitride."], "members": [{"member": "Al on a site of Si", "HSE06": 7.1, "DD-r²SCAN": 6.8, "r²SCAN": 6.8}, {"member": "B on a site of Si", "note": "In the search this pair lay above its separated parts at every Fermi level, so it isn't bound, and would last only while they can't move.", "HSE06": -13.5, "DD-r²SCAN": -13.5, "r²SCAN": -13.8}, {"member": "Bi on a site of Si", "HSE06": 18.7, "DD-r²SCAN": 18.8, "r²SCAN": 18.9}, {"member": "C on a site of Si", "HSE06": -21.7, "DD-r²SCAN": -21.5, "r²SCAN": -21.6}, {"member": "Ga on a site of Si", "HSE06": 6.9, "DD-r²SCAN": 6.1, "r²SCAN": 6.0}, {"member": "In on a site of Si", "HSE06": 14.2, "DD-r²SCAN": 13.8, "r²SCAN": 13.9}, {"member": "N on a site of Si", "HSE06": -17.9, "DD-r²SCAN": -17.8, "r²SCAN": -17.9}, {"member": "S on a site of Si", "HSE06": 1.9, "DD-r²SCAN": 2.0, "r²SCAN": 2.0}, {"member": "Sb on a site of Si", "HSE06": 15.0, "DD-r²SCAN": 14.9, "r²SCAN": 15.1}, {"member": "Se on a site of Si", "HSE06": 7.9, "DD-r²SCAN": 7.9, "r²SCAN": 8.1}, {"member": "Sn on a site of Si", "HSE06": 13.5, "DD-r²SCAN": 13.4, "r²SCAN": 13.6}, {"member": "Te on a site of Si", "HSE06": 15.9, "DD-r²SCAN": 15.9, "r²SCAN": 16.1}, {"member": "a vacancy of Si", "HSE06": -32.9, "DD-r²SCAN": -32.1, "r²SCAN": -31.8}], "agreement": {"margin": 0.7, "all methods": {"on_each_member's_sign": {"agree": 13, "disagree": 0}, "on_each_pair's_order": {"agree": 76, "disagree": 0, "too_close_to_tell": 2}}, "DD-r²SCAN against HSE06": {"on_each_member's_sign": {"agree": 13, "disagree": 0}, "on_each_pair's_order": {"agree": 76, "disagree": 0, "too_close_to_tell": 2}, "mean_difference": -0.0308, "mean_absolute_difference_as_percent_of_the_mean_size": 1.6, "mean_absolute_difference_in_changes_between_members_as_percent_of_their_mean_size": 2.1}, "r²SCAN against HSE06": {"on_each_member's_sign": {"agree": 13, "disagree": 0}, "on_each_pair's_order": {"agree": 76, "disagree": 0, "too_close_to_tell": 2}, "mean_difference": 0.0231, "mean_absolute_difference_as_percent_of_the_mean_size": 2.1, "mean_absolute_difference_in_changes_between_members_as_percent_of_their_mean_size": 2.5}}}]}